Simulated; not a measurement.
{"formula": "CoFeN2", "space_group": "R3m", "property": "magnetic ordering temperature, exchange couplings and magnons", "method": {"name": "r²SCAN linear response, with a classical Monte Carlo", "program": "The DFT code and UppASD 6.0.2"}, "notes": ["The spins are turned slightly, with all the electrons free to relax, and the energy is mapped on E = −Σ J e·e over pairs of unit vectors, so a positive J favours parallel spins.", "The response is on a k-mesh of 1,024 points, with 92 empty bands and a smearing of 0.1 eV.", "The model leaves out anisotropy, which can hold a collinear order against a small gain.", "The Curie–Weiss temperature is much rougher than an ordering temperature, and can have the wrong sign where couplings compete.", "A coupling's neighbours are the number of such pairs that an atom of its first site has, on average.", "The remaining notes are on the crystal's structure and ground state.", "r²SCAN can give a metal moments that are too large, or that the real one lacks, and can choose the wrong order."], "caution": "Some of these results are doubtful; see the notes after them.", "structure": {"cell": {"a": 3.073, "c": 15.015}, "sites": [["Co", "3a", 0, 0, 0], ["Fe", "3a", 0, 0, 0.4977], ["N", "3a", 0, 0, 0.3734], ["N", "3a", 0, 0, 0.8742]], "relaxed_in": "r²SCAN", "starting_structure": "a guess, made by putting other elements into another crystal's structure, and relaxing or resizing it with learned potentials"}, "values": {"neel_temperature_K": null, "mean_field_temperature_K": null, "curie_weiss_temperature_K": -2840, "model_keeps_the_order": false, "magnon_bandwidth_meV": null, "mean_spins_with_what_they_induce_μB": {"Co": 1.93, "Fe": 3.04}, "chief_couplings": [{"pair": "Co–Fe", "distance_Å": 3.04, "neighbours": 3, "spins": "67% opposed", "J_meV": -60.5}, {"pair": "Co–Fe", "distance_Å": 3.1, "neighbours": 1, "spins": "parallel", "J_meV": -60.1}, {"pair": "Co–Fe", "distance_Å": 3.1, "neighbours": 2, "spins": "opposed", "J_meV": -43.0}, {"pair": "Co–Fe", "distance_Å": 4.36, "neighbours": 3, "spins": "parallel", "J_meV": 6.9}, {"pair": "Co–Fe", "distance_Å": 5.34, "neighbours": 2, "spins": "parallel", "J_meV": -6.6}, {"pair": "Co–Fe", "distance_Å": 5.34, "neighbours": 4, "spins": "opposed", "J_meV": -2.4}, {"pair": "Co–Co", "distance_Å": 3.07, "neighbours": 2, "spins": "parallel", "J_meV": -41.7}, {"pair": "Co–Co", "distance_Å": 3.07, "neighbours": 4, "spins": "opposed", "J_meV": -29.2}, {"pair": "Co–Co", "distance_Å": 6.14, "neighbours": 2, "spins": "parallel", "J_meV": -8.5}, {"pair": "Co–Co", "distance_Å": 6.14, "neighbours": 2, "spins": "parallel", "J_meV": 2.5}, {"pair": "Co–Co", "distance_Å": 6.14, "neighbours": 8, "spins": "parallel", "J_meV": -0.8}, {"pair": "Fe–Fe", "distance_Å": 3.07, "neighbours": 6, "spins": "67% opposed", "J_meV": -79.0}]}, "ground_state": {"method": "r²SCAN", "program": "dft", "energy_above_hull_meV_per_atom": 139, "magnetic_order": "antiferromagnetic"}, "notes_on_the_results": {"notes": ["In this calculation it is a metal.", "All of one atom's couplings add up to: Co +142, Fe +246 meV. In such a sum each counts as positive where it favours this order. The model fades them out between 7 and 14 Å, and each sum is of the faded ones, though the chief couplings are given whole. Pairs that the crystal's symmetry relates have different couplings in this order, which no Heisenberg model on a rigid lattice would give. One cause may be that the order strains the cell, so that the pairs' lengths differ from those listed by up to 0.09 Å. The couplings are therefore averaged, and then add up to: Co +226, Fe +334 meV. In the model, parallel spins lie 495 meV per spin above this order, with the structure held.", "This order isn't quite stable in the model, but cooling it in UppASD finds nothing that is lower by a thousandth of its energy. That is for the averaged couplings. With those that were calculated, a small turn lowers this order's energy markedly, so a canted state or another order may lie lower.", "In a classical Monte Carlo (UppASD) it orders at 612 K, against 1120 K in mean field. Couplings that oppose this order cancel 50% of those that favour it. The Monte Carlo's figure is sensitive to errors in that share.", "Magnons, by UppASD's linear spin-wave theory without anisotropy: their band is 398 meV wide, and long waves travel at 140 km/s in the fastest direction. The long waves' speed in the slowest direction couldn't be settled. The higher magnons would be broadened by the electrons' spin flips.", "Since the couplings that were calculated leave this order far from stable, neither its ordering temperatures nor its magnons count as values.", "The remaining notes are on the crystal's structure and ground state.", "In its magnetic order, a distortion strains the crystal by up to 2.3% and shifts atoms by up to 0.02 Å, which is averaged out in the structure that is given."]}, "run_times": {"this_property": ["r²SCAN single point (8 atoms, 180 k-points, spin-polarised, light settings): 12 s on 4 vCPUs (Intel Xeon).", "r²SCAN single point with exchange couplings (8 atoms, 1,024 k-points, spin-polarised): 62 min on 16 vCPUs (Intel Xeon).", "UppASD, classical Heisenberg Monte Carlo temperature scan with the model's ground state and spin waves (4 spins and 1,132 couplings per cell, supercells of some thousands of spins): 50 s on 16 vCPUs (AMD EPYC).", "Together these used 17 vCPU-hours."]}}